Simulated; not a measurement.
{"formula": "Mg4B6O12Se", "space_group": "I-43m", "property": "lattice thermal conductivity", "of": {"temperature_K": 300}, "method": {"name": "the phonons' Boltzmann equation with three-phonon, four-phonon and isotope scattering, and wave-like tunnelling between branches, on forces from r²SCAN", "program": "The DFT code, phono3py 4.13 and FourPhonon 1.3, with our own scripts for the force constants", "known_error": "In our test of r²SCAN near 300 K on 44 crystals that are bonded in three dimensions, it lay typically 13% above single crystals' measured values and 50% above polycrystals', and one in ten was off by a factor of 2."}, "notes": ["The conductivity is a mean over directions, for the perfect lattice as it is at 0 K, whether or not that survives to this temperature.", "The force constants were fitted to the forces in 48 randomly displaced supercells, with Born charges found by perturbation theory with r²SCAN.", "The strongest bonds set the cubic forces' share, which says little of a loosely held atom.", "The carriers' medians are weighted by the heat that each mode carries, and that of the free path needn't be the product of the other two. These medians follow whichever modes still carry the heat, so more scattering can raise them.", "Branches are counted from the lowest at each wavevector.", "The phonons' mesh has 343 wavevectors, and a listed mode's share of the heat is that of all its equivalent wavevectors together. The modes nearest Γ also stand for the longer waves that the mesh misses, so their shares, and those of the lowest frequencies, depend on the mesh.", "Tunnelling between branches is in the conductivity, and is left out of the shares of the heat and of the medians.", "The crystal is taken as perfectly ordered, and any mixing of its elements on one kind of site, as in a solid solution, would usually lower the conductivity, and greatly if their masses differ widely.", "Wavevectors q are in the reciprocal axes of the conventional cell.", "The remaining notes are on the crystal's structure and ground state.", "The gap in r²SCAN is typically 20 to 30% too narrow, by our tests."], "values": {"conductivity_W_per_m_K": 14, "isotopically_pure_conductivity_W_per_m_K": 14, "conductivity_in_100_nm_grains_W_per_m_K": 7.4, "frequency_below_which_heat_is_carried_in_100_nm_grains_cm-1": {"50%": 146, "90%": 509}, "percent_of_heat_by_the_lowest_three_branches_in_100_nm_grains": 43, "lattice_thermal_diffusivity_mm2_per_s": 5.9, "isochoric_heat_capacity_MJ_per_m3_K": 2.32, "heat_carriers": {"median_free_path_nm": 110, "median_speed_km_per_s": 4.4, "median_lifetime_ps": 20, "percent_of_heat_capacity_that_carries_half_the_heat": 0.54}, "frequency_below_which_heat_is_carried_cm-1": {"50%": 79, "90%": 280}, "percent_of_heat_by_frequency_cm-1": {"0 to 100": 64, "100 to 200": 17, "200 to 300": 11, "300 to 400": 1, "400 to 500": 2, "500 to 600": 2, "over 600": 3}, "percent_of_heat_by_branch": {"1": 31, "2": 21, "3": 17, "4": 3, "5": 2, "6": 2, "7 to 69": 25}, "modes_that_carry_the_most_heat": [{"branch": 1, "at": "q = (1/7, 1/7, 0)", "equivalent_wavevectors": 12, "frequency_cm-1": 40, "speed_km_per_s": 4.4, "lifetime_ps": 110, "percent_of_heat": 18.7}, {"branch": 3, "at": "q = (1/7, 1/7, 0)", "equivalent_wavevectors": 12, "frequency_cm-1": 80, "speed_km_per_s": 8.2, "lifetime_ps": 22, "percent_of_heat": 12.6}, {"branch": 2, "at": "q = (1/7, 1/7, 0)", "equivalent_wavevectors": 12, "frequency_cm-1": 45, "speed_km_per_s": 4.8, "lifetime_ps": 52, "percent_of_heat": 10.3}, {"branch": 1, "at": "q = (2/7, 1/7, 1/7)", "equivalent_wavevectors": 24, "frequency_cm-1": 69, "speed_km_per_s": 3.8, "lifetime_ps": 30, "percent_of_heat": 5.6}, {"branch": 2, "at": "q = (2/7, 1/7, 1/7)", "equivalent_wavevectors": 24, "frequency_cm-1": 71, "speed_km_per_s": 4.0, "lifetime_ps": 20, "percent_of_heat": 3.9}, {"branch": 3, "at": "q = (2/7, 0, 0)", "equivalent_wavevectors": 6, "frequency_cm-1": 107, "speed_km_per_s": 6.3, "lifetime_ps": 20, "percent_of_heat": 2.7}, {"branch": 1, "at": "q = (2/7, 2/7, 0)", "equivalent_wavevectors": 12, "frequency_cm-1": 76, "speed_km_per_s": 3.7, "lifetime_ps": 29, "percent_of_heat": 2.3}, {"branch": 1, "at": "q = (2/7, 0, 0)", "equivalent_wavevectors": 6, "frequency_cm-1": 61, "speed_km_per_s": 4.5, "lifetime_ps": 24, "percent_of_heat": 1.8}], "heat_capacity_weighted_anharmonic_linewidth_percent_of_frequency": 1.0, "cubic_forces_at_classical_thermal_displacements_percent_of_harmonic": 12, "four_phonon_percent_of_heat_carrying_phonons_scattering": 4, "tunnelling_percent_of_conductivity": 4}, "structure": {"cell": {"a": 7.729}, "sites": [["Mg", "8c", 0.1868, 0.1868, 0.1868], ["B", "12d", 0.25, 0.5, 0], ["O", "24g", 0.1461, 0.1461, 0.4339], ["Se", "2a", 0, 0, 0]], "relaxed_in": "r²SCAN", "starting_structure": "a guess, made by putting other elements into another crystal's structure, and relaxing or resizing it with learned potentials"}, "ground_state": {"method": "r²SCAN", "program": "dft", "energy_above_hull_meV_per_atom": 0, "magnetic_order": "none"}, "notes_on_the_results": {"notes": ["The conductivity would be 4% higher without four-phonon scattering, and unchanged in the relaxation-time approximation.", "Our own correction for the longest sound waves, which phono3py's mesh samples poorly, gives 19% of the conductivity.", "The grains' walls are taken to scatter every phonon. The conductivity in grains includes 0.55 W/(m K) of tunnelling, which was calculated again with the walls' scattering added to the modes' widths.", "Tunnelling isn't calculated again for the mean values without four-phonon scattering and with one isotope of each element, but is held at 0.55 W/(m K).", "By the fitted force constants, the lowest optical mode at Γ is 136 cm⁻¹, with 48% of its kinetic energy on Se, 26% on O and 23% on Mg; and the lowest mode of the waves that double the cell, at N, is 82 cm⁻¹, with 56% of its kinetic energy on Se, 21% on Mg and 19% on O. A mode can be low because its atoms are heavy, so these shares needn't show which atom is held most loosely.", "A separate calculation of its harmonic spectrum, by frozen waves, found no imaginary mode at its own wavevectors."]}, "run_times": {"this_property": ["Drawing of randomly displaced supercells: 2 s on 4 vCPUs (AMD EPYC).", "r²SCAN single point, 44 runs: from 6 s (115 atoms, 2 k-points) to 18 s (115 atoms, 9 k-points) on 16 vCPUs, summing to 7.5 min.", "r²SCAN single point, 8 runs: from 11 s (92 atoms, 2 k-points) to 15 s (69 atoms, 4 k-points) on 4 vCPUs (AMD EPYC), summing to 1.7 min.", "r²SCAN DFPT permittivity and Born charges with their ground state (23 atoms, 4×4×4 k-mesh, further k-points of its own for the field's response): 9 s on 16 vCPUs (AMD EPYC).", "phono3py and FourPhonon, phonon Boltzmann transport with three-phonon scattering and randomly sampled four-phonon processes, after a fit of force constants to given forces (23 atoms, 343 three-phonon q-points): 2.1 min on 16 vCPUs (AMD EPYC).", "Together these used 2.7 vCPU-hours."]}}